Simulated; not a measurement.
{"series": "Diffusion of Cu in place of Co, with one Co vacancy, along grain boundaries of CoAl (CsCl type)", "what_changes": "the boundary", "about": "These values are gathered from the members' own records, and the series may have further members that aren't given here. A pair of members is compared in the methods that have both. The methods disagree on it if two put it in opposite orders, each by more than any stated margin, and it's otherwise too close to tell if one is within that margin. Signs are counted likewise. A percentage is null where the mean size is within the margin. Agreement between methods doesn't show that they're right.", "quantities": [{"quantity": "migration barrier in the easiest direction, in eV", "methods_and_checks": ["Each migration barrier counts from the lowest state in its own cell, so a boundary that binds the mover can have a higher one than the crystal and still carry more. A migration barrier leaves out the cost of forming the defect. Antisites weren't sought beside a guest, while one of the host's own defects stands for any small group that was found with that atom less or more. Too few measurements could be compared to pass or fail our migration barriers in conducting compounds. The mean error of r²SCAN was 1.56 eV for 3 loosely measured activation energies of guests in films of TiN (205% of their size, with all of ours too high). Such measurements disagree widely, and a film may have open gaps between its grains."], "members": [{"member": "Σ3 (112)[1-10] symmetric tilt boundary"}, {"member": "Σ5 (310)[001] symmetric tilt boundary"}, {"member": "Σ9 (221)[1-10] symmetric tilt boundary"}]}, {"quantity": "segregation energy of the lowest state, in eV (negative where it's bound)", "methods_and_checks": ["Each migration barrier counts from the lowest state in its own cell, so a boundary that binds the mover can have a higher one than the crystal and still carry more. A migration barrier leaves out the cost of forming the defect. Antisites weren't sought beside a guest, while one of the host's own defects stands for any small group that was found with that atom less or more. Too few measurements could be compared to pass or fail our migration barriers in conducting compounds. The mean error of r²SCAN was 1.56 eV for 3 loosely measured activation energies of guests in films of TiN (205% of their size, with all of ours too high). Such measurements disagree widely, and a film may have open gaps between its grains. "], "members": [{"member": "Σ3 (112)[1-10] symmetric tilt boundary"}, {"member": "Σ5 (310)[001] symmetric tilt boundary"}, {"member": "Σ9 (221)[1-10] symmetric tilt boundary"}]}, {"quantity": "migration barrier in the easiest direction less the perfect crystal's, in eV", "methods_and_checks": ["Each migration barrier counts from the lowest state in its own cell, so a boundary that binds the mover can have a higher one than the crystal and still carry more. A migration barrier leaves out the cost of forming the defect. Antisites weren't sought beside a guest, while one of the host's own defects stands for any small group that was found with that atom less or more. Too few measurements could be compared to pass or fail our migration barriers in conducting compounds. The mean error of r²SCAN was 1.56 eV for 3 loosely measured activation energies of guests in films of TiN (205% of their size, with all of ours too high). Such measurements disagree widely, and a film may have open gaps between its grains."], "members": [{"member": "Σ3 (112)[1-10] symmetric tilt boundary"}, {"member": "Σ5 (310)[001] symmetric tilt boundary"}, {"member": "Σ9 (221)[1-10] symmetric tilt boundary"}]}, {"quantity": "activation energy of that mover's dilute flux in the easiest direction less the perfect crystal's, in eV (with the segregation energy counted)", "methods_and_checks": ["Each migration barrier counts from the lowest state in its own cell, so a boundary that binds the mover can have a higher one than the crystal and still carry more. A migration barrier leaves out the cost of forming the defect. Antisites weren't sought beside a guest, while one of the host's own defects stands for any small group that was found with that atom less or more. Too few measurements could be compared to pass or fail our migration barriers in conducting compounds. The mean error of r²SCAN was 1.56 eV for 3 loosely measured activation energies of guests in films of TiN (205% of their size, with all of ours too high). Such measurements disagree widely, and a film may have open gaps between its grains. "], "members": [{"member": "Σ3 (112)[1-10] symmetric tilt boundary"}, {"member": "Σ5 (310)[001] symmetric tilt boundary"}, {"member": "Σ9 (221)[1-10] symmetric tilt boundary"}]}]}